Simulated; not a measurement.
{"material": "I4/mmm Pa(110) on P-3m1 MgO₂H₂(0001)", "family": "metals on semiconductors and insulators", "design": {"substrate": "MgO2H2", "film": "Pa", "fit": 1}, "method": "One abrupt interface between two stoichiometric slabs in vacuum, at 0 K, with the film strained to the substrate. Indices are on the axes of each space group's standard setting. Each crystal was relaxed beforehand in r²SCAN+rVV10 in VASP. The learned potential PET-MAD ranked its faces and endings, and with D3 chose the arrangement, and but for magnetic metals and some other magnets set the film's thinning and inner displacements and each slab's far face, which DFT holds as they are. r²SCAN+rVV10 in our DFT code (PAW, 480 eV, dipole correction) relaxed up to 6 Å on each side of the interface, and the same atoms of each slab alone, for up to three pairs of endings. The values are those of the pair with the highest work of separation less the cost of its two cuts, which is the potential's less what the bare slabs gain in DFT. Band edges are those of the unstrained bulk crystals in HSE06, plus any spin–orbit shift from r²SCAN in VASP, lined up by the atoms' potentials in each slab's middle, and followed to the interface along any field there.", "check_against_measurements": {"summary": "The barriers were compared with published measurements on 249 pairs, whatever face was measured and with a pair's two barriers related by its measured gap, and were 0.45 eV off for electrons and 0.53 for holes (root mean square), with the largest misses on wide gaps. Their differences between two substrates under one metal beat predicting none, though for electrons only narrowly without the gaps of over 5 eV, but those between two metals on one substrate didn't: they were 0.44 eV off against 0.38, though 70% of those measured at 0.2 eV or more had the right sign. The works were compared with those of 62 pairs, mostly from liquid drops on ceramics or glass and then raised by 28% (the median by which the solid metals' calculated surface energies exceed their liquids' measured surface tensions), and were 0.76 J/m² too high on average, most of all on nitrides, SiC and diamond, and their differences were worse than predicting none (1.04 against 0.54 J/m²). The dipole is unchecked. Where two metals' barriers were calculated to differ by 0.65 eV or more, the measured difference was typically a third of that, so a ranking of metals is the calculation's, and may not hold in real contacts. The 25 electron barriers that were calculated at 0.6 eV or less, with 1.5 eV or more for holes, were 0.5 eV too low on average. About a fifth of the library was added after this comparison: most of its magnets, ordered alloys and semimetals, every crystal of over 24 atoms, and those with Pr, Nd or a noble gas. Eleven electron barriers with those metals, seven of them Cr's, were then 0.77 eV off, or 0.43 without Cr on BN, which was 2.2 eV too low. Three more were stopped unfinished.", "properties": {"electron barrier": {"bar": "missed, with an error in a change of substrate of 0.63 eV, against a bar of 0.40 and 1.31 for predicting no change", "least_change_taken_as_resolved": "0.65 eV"}, "hole barrier": {"bar": "missed, with an error in a change of substrate of 0.80 eV, against a bar of 0.40 and 1.71 for predicting no change", "least_change_taken_as_resolved": "0.8 eV"}}, "failed": {"a barrier's change between two metals on one substrate": "an error of 0.44 eV, against a bar of 0.40 and 0.38 for predicting no change", "work of separation": "an error in a change of 1.04 J/m², against a bar of 0.45 and 0.54 for predicting no change"}}, "known_limit": "Against measurements of liquid metals on crystals with a gap, this method's works of separation did worse than predicting no change. They are those of ideal, clean faces, and can be many times the measured ones, above all on diamond, SiC and nitrides.", "warnings": ["Nothing tests how far the two crystals would react in time, or whether this interface could be grown. Other faces, endings or oxygen contents can give very different values."], "substrate": {"formula": "MgO2H2", "space_group": "P-3m1", "lattice_lengths_A": [3.12, 3.12, 4.574], "face": "(0001)", "cells_in_the_ending": 1, "outer_planes_before_relaxing": "H, O at 1.0 Å, Mg at 2.0 Å", "on_the_relaxed_bare_face": "each element's outermost atom lies at a depth of 0.0 Å for H, 1.0 Å for O and 2.0 Å for Mg", "hse06_gap_eV": 6.54, "r2scan_rvv10_gap_without_spin_orbit_coupling_eV": 5.34, "spin_orbit_coupling_included": false, "bare_ionisation_energy_eV": 5.52, "bare_electron_affinity_eV": -1.02}, "film": {"formula": "Pa", "space_group": "I4/mmm", "lattice_lengths_A": [3.911, 3.911, 3.18], "face": "(110)", "cells_in_the_ending": 1, "outer_planes_before_relaxing": "Pa, Pa at 2.8 Å", "note": "The lattice lengths are the unstrained crystal's, and the bare levels the strained film's.", "bare_work_function_eV": 3.66}, "fit": "1 cell of Pa(110) on 1 of MgO₂H₂(0001), with [1-11] along [11-20], in 8.4 Å² and 25 atoms; the film is strained by −1.9% and −2.3% in the plane and +2.9% along its normal", "values": {"electron_barrier_eV": 3.0, "hole_barrier_eV": 3.54, "work_of_separation_J_per_m2": 0.52, "shortest_distance_across_A": 2.89, "interface_dipole_eV": 1.68}, "standard_errors": {}, "definitions": {"electron_barrier_eV": "The substrate's conduction edge less the Fermi level.", "hole_barrier_eV": "The Fermi level less the substrate's valence edge.", "work_of_separation_J_per_m2": "The energy to part the interface into two relaxed slabs, with the film still strained.", "shortest_distance_across_A": "The shortest distance between an atom of the substrate and one of the film.", "interface_dipole_eV": "How far joining raises the film's levels against the substrate's, from where a common vacuum level puts them."}, "search": ["the learned potential PET-MAD, with D3's dispersion, relaxed 32 placings, and has a work of separation of 0.63 J/m² for this one", "MgO₂H₂ ends, before relaxing and in one cell of its face, in H, O at 1.0 Å, Mg at 2.0 Å"], "other_endings": [], "bonding": "shortest distance across 2.89 Å (Pa–H, the film's atom first); contacts within 1.17 times their covalent radii and 0.7 Å of both atoms' shortest: none", "structure": {"cell_A": [[3.12, 0.0, 0.0], [-1.56, 2.702, 0.0], [0.0, 0.0, 44.8]], "symbols": "H O Mg O H H O Mg O H H O Mg O H H O Mg O H Pa Pa Pa Pa Pa", "substrate_atoms": 20, "positions_from_the_learned_potential_A": [[1.57, 0.89, 6.63], [1.56, 0.9, 7.58], [-1.56, 2.7, 8.61], [0.01, 1.8, 9.65], [0.0, 1.8, 10.61], [1.56, 0.9, 11.23], [1.56, 0.9, 12.2], [0.0, 0.0, 13.24], [0.0, 1.8, 14.27], [0.0, 1.8, 15.24], [1.56, 0.9, 15.81], [1.56, 0.9, 16.77], [0.0, 0.0, 17.81], [0.0, 1.8, 18.85], [-0.0, 1.8, 19.81], [1.56, 0.9, 20.44], [1.56, 0.9, 21.4], [0.0, 0.0, 22.44], [-0.0, 1.8, 23.48], [0.05, 1.82, 24.45], [1.59, 0.38, 38.17], [0.8, 1.73, 35.35], [1.57, 0.38, 32.54], [0.51, 2.21, 29.76], [1.75, 1.01, 26.8]], "relaxed_positions_A": [[1.57, 0.89, 6.63], [1.56, 0.9, 7.58], [-1.56, 2.7, 8.61], [0.01, 1.8, 9.65], [0.0, 1.8, 10.61], [1.56, 0.9, 11.23], [1.56, 0.9, 12.2], [0.0, 0.0, 13.24], [0.0, 1.8, 14.27], [0.0, 1.8, 15.24], [1.56, 0.9, 15.81], [1.56, 0.9, 16.77], [0.0, 0.0, 17.81], [0.0, 1.8, 18.85], [0.0, 1.8, 19.81], [1.57, 0.89, 20.43], [1.56, 0.88, 21.39], [-0.0, -0.02, 22.43], [-0.01, 1.78, 23.46], [0.08, 1.82, 24.43], [1.36, 0.7, 37.96], [0.57, 2.05, 35.14], [1.34, 0.7, 32.34], [0.41, 2.01, 29.54], [1.69, 0.91, 26.73]], "largest_force_eV_per_A": 0.034}, "run_times": ["structure search with the learned potential PET-MAD and D3 (25 atoms): 90 s on 16 vCPUs (AMD EPYC).", "r²SCAN+rVV10 potentials and edges of a bulk crystal in our DFT code (5 atoms): 3 s on 16 vCPUs (AMD EPYC).", "HSE06 band edges of a bulk crystal in our DFT code (5 atoms): 7 s on 16 vCPUs (AMD EPYC).", "r²SCAN+rVV10 relaxation of a slab in our DFT code, 2 runs (5 to 25 atoms): 89 to 325 s each on 16 vCPUs (AMD EPYC).", "r²SCAN+rVV10 single point of a slab in our DFT code, 2 runs (5 to 25 atoms): 28 to 118 s each on 16 vCPUs (AMD EPYC, Intel Xeon).", "r²SCAN+rVV10 relaxation of a slab in our DFT code (20 atoms): 22 s on 16 vCPUs (Intel Xeon).", "r²SCAN+rVV10 single point of a slab in our DFT code (20 atoms): 8 s on 16 vCPUs (AMD EPYC)."]}